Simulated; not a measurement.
{"series": "Reactions with AlH3 in the gas: exchange of ligands, by its Al–H, at a precursor's EtCp", "what_changes": "the precursor, which may be a fragment of one or the product of its earlier exchanges, and may never have been made", "about": "These values are gathered from the members' own records, and the series may have further members that aren't given here. A pair of members is compared in the methods that have both. The methods disagree on it if two put it in opposite orders, each by more than any stated margin, and it's otherwise too close to tell if one is within that margin. Signs are counted likewise. A percentage is null where the mean size is within the margin. Agreement between methods doesn't show that they're right.", "quantities": [{"quantity": "the reaction's enthalpy at 298 K, in kJ/mol", "methods_and_checks": ["Single points in def2-TZVPD in PySCF, on ωB97X-D3(BJ) structures (or in a few cases ωB97X-V's) that the learned potential OrbMol-v2 proposed, with harmonic thermal terms. Each is one reaction of free molecules in the gas, which was listed by rule, and the pair may react faster in another way. Against measurements on small molecules, ωB97M-V missed three of our five marks. Its reaction enthalpies are off by 7 kJ/mol on average (8%) in 27 cases with no transition metal, which passed, and by 20 (24%) in 14 with one, which missed. Its 16 rates of abstraction are off threefold on average, which passed. Its 12 other rates are off twentyfold, and their changes between like cases by 106%, which missed. The worst are its only two of transition metals: Ti(NMe2)4 with NH3 is ten million times too slow, for no known reason, and Fe(CO)4 with H2, which changes spin, 20,000 times too fast. Its 20 activation energies are off by 7 kJ/mol (42%), which missed. In that order CCSD(T), which lacks that Ti case, is off by 6%, 16%, elevenfold, eightfold and 21%. Four more cases have no calculated rate. Nearly all the rates are of silanes and germanes, and none is of Mo, W, Ru, Rh or Ir, nor of an exchange between centres, a silylation, an addition to an oxo or a transfer of O."], "members": [{"member": "Co(EtCp)2 + AlH3 → CoH(EtCp) + AlH2(EtCp) (EtCp is ethylcyclopentadienyl, C7H9) (CoH(EtCp) as a quartet)", "note": "Its own record has doubts.", "ωB97M-V": 73.7, "PW6B95-D3(BJ)": 77.1, "PBE0-D3(BJ)": 65.3, "r²SCAN-D4": 116.2}, {"member": "Ir(EtCp)(CO)2 + AlH3 → IrH(CO)2 + AlH2(EtCp) (EtCp is ethylcyclopentadienyl, C7H9)", "note": "Its own record has doubts.", "ωB97M-V": 117.5, "PW6B95-D3(BJ)": 102.8, "PBE0-D3(BJ)": 109.1, "r²SCAN-D4": 101.6}, {"member": "Ir(EtCp)(chd) + AlH3 → IrH(chd) + AlH2(EtCp) (EtCp is ethylcyclopentadienyl, C7H9) (chd is 1,3-cyclohexadiene, C6H8)", "ωB97M-V": 164.4, "PW6B95-D3(BJ)": 150.6, "PBE0-D3(BJ)": 154.5, "r²SCAN-D4": 140.9}, {"member": "Ir(EtCp)(cod) + AlH3 → IrH(cod) + AlH2(EtCp) (EtCp is ethylcyclopentadienyl, C7H9) (cod is 1,5-cyclooctadiene, C8H12)", "note": "Its own record has doubts.", "ωB97M-V": 154.9, "PW6B95-D3(BJ)": 137.4, "PBE0-D3(BJ)": 142.0, "r²SCAN-D4": 129.0}, {"member": "MoH2(EtCp)2 + AlH3 → MoH3(EtCp) + AlH2(EtCp) (EtCp is ethylcyclopentadienyl, C7H9) (MoH3(EtCp) as a triplet)", "note": "Its own record has doubts.", "ωB97M-V": 233.8, "PW6B95-D3(BJ)": 241.6, "PBE0-D3(BJ)": 231.2, "r²SCAN-D4": 222.2}, {"member": "Ni(EtCp)2 + AlH3 → NiH(EtCp) + AlH2(EtCp) (EtCp is ethylcyclopentadienyl, C7H9) (Ni(EtCp)2 as a triplet) (NiH(EtCp) as a triplet)", "note": "Its own record has doubts.", "ωB97M-V": 78.8, "PW6B95-D3(BJ)": 76.0, "PBE0-D3(BJ)": 72.1, "r²SCAN-D4": 82.9}, {"member": "Rh(EtCp)(CO)2 + AlH3 → RhH(CO)2 + AlH2(EtCp) (EtCp is ethylcyclopentadienyl, C7H9)", "ωB97M-V": 86.1, "PW6B95-D3(BJ)": 79.6, "PBE0-D3(BJ)": 85.2, "r²SCAN-D4": 95.8}, {"member": "Rh(EtCp)(chd) + AlH3 → RhH(chd) + AlH2(EtCp) (EtCp is ethylcyclopentadienyl, C7H9) (chd is 1,3-cyclohexadiene, C6H8)", "ωB97M-V": 149.2, "PW6B95-D3(BJ)": 143.1, "PBE0-D3(BJ)": 147.5, "r²SCAN-D4": 148.7}, {"member": "Rh(EtCp)(cod) + AlH3 → RhH(cod) + AlH2(EtCp) (EtCp is ethylcyclopentadienyl, C7H9) (cod is 1,5-cyclooctadiene, C8H12)", "note": "Its own record has doubts.", "ωB97M-V": 124.2, "PW6B95-D3(BJ)": 112.8, "PBE0-D3(BJ)": 116.3, "r²SCAN-D4": 116.6}, {"member": "Ru(EtCp)(dmpd) + AlH3 → RuH(dmpd) + AlH2(EtCp) (dmpd is 2,4-dimethylpentadienyl, C7H11) (EtCp is ethylcyclopentadienyl, C7H9)", "note": "Its own record has doubts.", "ωB97M-V": 218.1, "PW6B95-D3(BJ)": 205.6, "PBE0-D3(BJ)": 205.6, "r²SCAN-D4": 198.2}, {"member": "Ru(EtCp)2 + AlH3 → RuH(EtCp) + AlH2(EtCp) (EtCp is ethylcyclopentadienyl, C7H9)", "ωB97M-V": 274.7, "PW6B95-D3(BJ)": 268.9, "PBE0-D3(BJ)": 271.4, "r²SCAN-D4": 267.8}], "agreement": {"margin": 4.0, "all methods": {"on_each_member's_sign": {"agree": 11, "disagree": 0}, "on_each_pair's_order": {"agree": 48, "disagree": 5, "too_close_to_tell": 2}}, "PW6B95-D3(BJ) against ωB97M-V": {"on_each_member's_sign": {"agree": 11, "disagree": 0}, "on_each_pair's_order": {"agree": 51, "disagree": 1, "too_close_to_tell": 3}, "mean_difference": -7.26, "mean_absolute_difference_as_percent_of_the_mean_size": 6.1, "mean_absolute_difference_in_changes_between_members_as_percent_of_their_mean_size": 11.7}, "PBE0-D3(BJ) against ωB97M-V": {"on_each_member's_sign": {"agree": 11, "disagree": 0}, "on_each_pair's_order": {"agree": 54, "disagree": 1}, "mean_difference": -6.84, "mean_absolute_difference_as_percent_of_the_mean_size": 4.5, "mean_absolute_difference_in_changes_between_members_as_percent_of_their_mean_size": 6.4}, "r²SCAN-D4 against ωB97M-V": {"on_each_member's_sign": {"agree": 11, "disagree": 0}, "on_each_pair's_order": {"agree": 49, "disagree": 5, "too_close_to_tell": 1}, "mean_difference": -5.05, "mean_absolute_difference_as_percent_of_the_mean_size": 10.0, "mean_absolute_difference_in_changes_between_members_as_percent_of_their_mean_size": 27.1}}}, {"quantity": "the enthalpy of the fastest path's highest saddle over the free reactants at 298 K, in kJ/mol", "methods_and_checks": ["Single points in def2-TZVPD in PySCF, on ωB97X-D3(BJ) structures (or in a few cases ωB97X-V's) that the learned potential OrbMol-v2 proposed, with harmonic thermal terms. Each is one reaction of free molecules in the gas, which was listed by rule, and the pair may react faster in another way. Against measurements on small molecules, ωB97M-V missed three of our five marks. Its reaction enthalpies are off by 7 kJ/mol on average (8%) in 27 cases with no transition metal, which passed, and by 20 (24%) in 14 with one, which missed. Its 16 rates of abstraction are off threefold on average, which passed. Its 12 other rates are off twentyfold, and their changes between like cases by 106%, which missed. The worst are its only two of transition metals: Ti(NMe2)4 with NH3 is ten million times too slow, for no known reason, and Fe(CO)4 with H2, which changes spin, 20,000 times too fast. Its 20 activation energies are off by 7 kJ/mol (42%), which missed. In that order CCSD(T), which lacks that Ti case, is off by 6%, 16%, elevenfold, eightfold and 21%. Four more cases have no calculated rate. Nearly all the rates are of silanes and germanes, and none is of Mo, W, Ru, Rh or Ir, nor of an exchange between centres, a silylation, an addition to an oxo or a transfer of O."], "members": [{"member": "Co(EtCp)2 + AlH3 → CoH(EtCp) + AlH2(EtCp) (EtCp is ethylcyclopentadienyl, C7H9) (CoH(EtCp) as a quartet)", "note": "Its own record has doubts.", "ωB97M-V": -11.7, "PW6B95-D3(BJ)": -12.7, "PBE0-D3(BJ)": -17.0, "r²SCAN-D4": 21.5}, {"member": "Ir(EtCp)(CO)2 + AlH3 → IrH(CO)2 + AlH2(EtCp) (EtCp is ethylcyclopentadienyl, C7H9)", "note": "Its own record has doubts.", "ωB97M-V": 29.9, "PW6B95-D3(BJ)": 20.7, "PBE0-D3(BJ)": 19.1, "r²SCAN-D4": 16.7}, {"member": "Ir(EtCp)(chd) + AlH3 → IrH(chd) + AlH2(EtCp) (EtCp is ethylcyclopentadienyl, C7H9) (chd is 1,3-cyclohexadiene, C6H8)", "ωB97M-V": 39.0, "PW6B95-D3(BJ)": 28.8, "PBE0-D3(BJ)": 27.5, "r²SCAN-D4": 21.2}, {"member": "Ir(EtCp)(cod) + AlH3 → IrH(cod) + AlH2(EtCp) (EtCp is ethylcyclopentadienyl, C7H9) (cod is 1,5-cyclooctadiene, C8H12)", "note": "Its own record has doubts.", "ωB97M-V": 35.8, "PW6B95-D3(BJ)": 23.1, "PBE0-D3(BJ)": 22.6, "r²SCAN-D4": 16.1}, {"member": "MoH2(EtCp)2 + AlH3 → MoH3(EtCp) + AlH2(EtCp) (EtCp is ethylcyclopentadienyl, C7H9) (MoH3(EtCp) as a triplet)", "note": "Its own record has doubts.", "ωB97M-V": 94.5, "PW6B95-D3(BJ)": 91.4, "PBE0-D3(BJ)": 81.1, "r²SCAN-D4": 72.9}, {"member": "Ni(EtCp)2 + AlH3 → NiH(EtCp) + AlH2(EtCp) (EtCp is ethylcyclopentadienyl, C7H9) (Ni(EtCp)2 as a triplet) (NiH(EtCp) as a triplet)", "note": "Its own record has doubts.", "ωB97M-V": -9.0, "PW6B95-D3(BJ)": -17.2, "PBE0-D3(BJ)": -17.8, "r²SCAN-D4": -17.5}, {"member": "Rh(EtCp)(CO)2 + AlH3 → RhH(CO)2 + AlH2(EtCp) (EtCp is ethylcyclopentadienyl, C7H9)", "ωB97M-V": 12.0, "PW6B95-D3(BJ)": 6.3, "PBE0-D3(BJ)": 5.6, "r²SCAN-D4": 6.3}, {"member": "Rh(EtCp)(chd) + AlH3 → RhH(chd) + AlH2(EtCp) (EtCp is ethylcyclopentadienyl, C7H9) (chd is 1,3-cyclohexadiene, C6H8)", "ωB97M-V": 11.1, "PW6B95-D3(BJ)": 3.2, "PBE0-D3(BJ)": 2.7, "r²SCAN-D4": -0.4}, {"member": "Rh(EtCp)(cod) + AlH3 → RhH(cod) + AlH2(EtCp) (EtCp is ethylcyclopentadienyl, C7H9) (cod is 1,5-cyclooctadiene, C8H12)", "note": "Its own record has doubts.", "ωB97M-V": 12.6, "PW6B95-D3(BJ)": 1.4, "PBE0-D3(BJ)": 4.2, "r²SCAN-D4": 2.2}, {"member": "Ru(EtCp)(dmpd) + AlH3 → RuH(dmpd) + AlH2(EtCp) (dmpd is 2,4-dimethylpentadienyl, C7H11) (EtCp is ethylcyclopentadienyl, C7H9)", "note": "Its own record has doubts.", "ωB97M-V": 46.7, "PW6B95-D3(BJ)": 32.6, "PBE0-D3(BJ)": 34.3, "r²SCAN-D4": 27.6}, {"member": "Ru(EtCp)2 + AlH3 → RuH(EtCp) + AlH2(EtCp) (EtCp is ethylcyclopentadienyl, C7H9)", "ωB97M-V": 66.4, "PW6B95-D3(BJ)": 54.8, "PBE0-D3(BJ)": 54.4, "r²SCAN-D4": 49.4}], "agreement": {"margin": 4.0, "all methods": {"on_each_member's_sign": {"agree": 8, "disagree": 1, "too_close_to_tell": 2}, "on_each_pair's_order": {"agree": 42, "disagree": 5, "too_close_to_tell": 8}}, "PW6B95-D3(BJ) against ωB97M-V": {"on_each_member's_sign": {"agree": 9, "disagree": 0, "too_close_to_tell": 2}, "on_each_pair's_order": {"agree": 48, "disagree": 0, "too_close_to_tell": 7}, "mean_difference": -8.63, "mean_absolute_difference_as_percent_of_the_mean_size": 25.7, "mean_absolute_difference_in_changes_between_members_as_percent_of_their_mean_size": 12.8}, "PBE0-D3(BJ) against ωB97M-V": {"on_each_member's_sign": {"agree": 10, "disagree": 0, "too_close_to_tell": 1}, "on_each_pair's_order": {"agree": 49, "disagree": 0, "too_close_to_tell": 6}, "mean_difference": -10.1, "mean_absolute_difference_as_percent_of_the_mean_size": 30.0, "mean_absolute_difference_in_changes_between_members_as_percent_of_their_mean_size": 8.8}, "r²SCAN-D4 against ωB97M-V": {"on_each_member's_sign": {"agree": 8, "disagree": 1, "too_close_to_tell": 2}, "on_each_pair's_order": {"agree": 43, "disagree": 5, "too_close_to_tell": 7}, "mean_difference": -10.1, "mean_absolute_difference_as_percent_of_the_mean_size": 48.2, "mean_absolute_difference_in_changes_between_members_as_percent_of_their_mean_size": 37.6}}}]}